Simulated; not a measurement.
{"title": "Diffusion of V through ZrN, as an interstitial", "series": ["Guests in ZrN, between the sites", "V in conducting nitrides, between the sites"], "method": "Plane-wave PAW DFT in our DFT code, in a neutral periodic cell of the ideal crystal, of fixed size, at 0 K, with no zero-point energy or spin–orbit coupling. The learned potential PET-OMat-S 1.0 proposed starting structures, and gives none of the values. r²SCAN relaxed them with quicker settings: a 2×2×2 k-mesh, a smearing of 0.2 eV, coarser grids, larger cores for a host's late metals, and plane waves that fade out around 390 eV. r²SCAN's energies are single points at those structures, on a 6×6×6 mesh (interpolated from a coarser one) with that cutoff at 510 eV and a search for lower electronic and magnetic states, and are extrapolated from a smearing of 0.1 eV to none. PBEsol, RPBE and optB86b-vdW gave single points on the coarse mesh, with spin only where r²SCAN has moments and with those structures stretched to each one's own lattice, and take r²SCAN's correction for the mesh.", "search": "The potential found 6 forms and tried 37 paths between them. r²SCAN then made 8 relaxations, screened the saddles that could matter by single points, and made 2 climbing-image elastic bands, from bent starts. No saddle's vibrations were calculated. The search lets the guest push out a host atom that stays near, but adds no other defect to the ideal crystal. This is diffusion through the perfect lattice, while in a real film grain boundaries are often much faster.", "definitions": "The migration barrier is the highest saddle of the lowest path found on which the guest can travel without end, over the defect's lowest form. The highest saddle over the guest's own element is the solution energy plus the barrier. The guest comes from body-centred cubic V. A relaxation volume is by how much the defect would swell a free crystal, and directions are on the conventional cell's three axes.", "known_errors": "Interstitials' barriers in compounds haven't been checked against measurements. In tests, a final mesh 1.6 times as dense moved 9 barriers by 0.01 eV on average (0.4% of their size, and 0.03 eV at most), and 21 vacancies' formation energies by 0.03 eV on average (1.4% of their size, and 0.13 eV at most). Cells of twice the size moved 14 barriers by 0.09 eV on average (3.0% of their size, and 0.39 eV at most), and 12 vacancies' formation energies by 0.07 eV on average (2.3% of their size, and 0.29 eV at most). VASP in our DFT code's place moved 7 barriers by 0.01 eV on average (0.3% of their size, and 0.02 eV at most), and 4 vacancies' formation energies by 0.01 eV on average (0.3% of their size, and 0.02 eV at most). The search can miss a lower path or form. Of 53 routes that a test searched again, twice as hard and with other potentials, 4 ended with a saddle or a resting form over 0.1 eV lower, and 2 with one that much higher, by up to 23% of the barrier. ", "host": {"name": "ZrN", "structure": "rock salt", "space_group": "Fm-3m (225)", "r²SCAN lattice constants, Å": [4.586, 4.586, 4.586], "r²SCAN bulk modulus, GPa": 262, "supercell": "128 sites, at least 12.97 Å from their images", "formation energy, eV per atom": {"r²SCAN": -1.94, "PBEsol": -1.94, "RPBE": -1.54, "optB86b-vdW": -1.95}, "r²SCAN mean Bader charges, e": {"Zr": 1.98, "N": -1.98}, "r²SCAN chemical potentials, in eV from the pure elements'": {"Zr-rich (where N vacancies cost nothing)": {"Zr": -0.4, "N": -3.48}, "N-rich (where Zr vacancies cost nothing)": {"Zr": -2.62, "N": -1.26}}}, "values": {"migration barrier, eV": {"r²SCAN": 0.74, "PBEsol": 0.72, "RPBE": 0.68, "optB86b-vdW": 0.71}, "solution energy, eV": {"r²SCAN": 7.78, "PBEsol": 7.69, "RPBE": 7.5, "optB86b-vdW": 7.61}, "highest saddle over the guest's own element, eV": {"r²SCAN": 8.52, "PBEsol": 8.41, "RPBE": 8.18, "optB86b-vdW": 8.32}, "directions": "That barrier is for travel in all three dimensions.", "agreement": "r²SCAN, PBEsol, RPBE and optB86b-vdW put the migration barrier from 0.68 to 0.74 eV, a spread of 8% of r²SCAN's value."}, "rates": {"about": "Each is log₁₀ of a rate in s⁻¹, as ν exp(−E/kT) with that functional's energy. ν is 4.1 THz, the frequency in a sine-shaped well of the limiting hop's r²SCAN height, length and mass. That leaves out the entropy and the number of equivalent hops, which can add two or more decades, and an error of 0.1 eV is 0.75 decades at 400 °C.", "one interstitial's passages over the highest saddle": {"100 °C": {"r²SCAN": 2.6, "PBEsol": 2.8, "RPBE": 3.5, "optB86b-vdW": 3.1}, "400 °C": {"r²SCAN": 7.1, "PBEsol": 7.2, "RPBE": 7.6, "optB86b-vdW": 7.3}, "800 °C": {"r²SCAN": 9.1, "PBEsol": 9.2, "RPBE": 9.4, "optB86b-vdW": 9.3}}}, "the lowest form, in r²SCAN": {"form": "The guest lies off the sites, 1.19 Å from the nearest. Empty or shared site: Zr (1.2 Å from the guest). An atom of Zr lies off the sites, 2.07 Å from the guest.", "guest's nearest atoms' distances, Å": {"N": [1.96, 1.96, 1.96], "Zr": [2.07, 2.54, 2.55, 2.55]}, "guest's Bader charge, e": 0.81, "guest's Bader volume, Å³": 9.3, "guest's moment, μB": 0.0, "relaxation volume, Å³": 18.8, "atoms around the guest (x y z from it, Å)": "N -1.76 0.62 0.62; N 0.62 -1.76 0.62; N 0.62 0.62 -1.76; Zr 1.20 1.19 1.19; Zr -1.73 -1.73 0.69; Zr -1.73 0.70 -1.73; Zr 0.70 -1.73 -1.73; N -1.65 -1.66 -1.66; N 0.72 0.72 3.20; N 0.72 3.21 0.72; N 3.21 0.72 0.71; Zr -1.57 0.68 2.95; Zr -1.57 2.95 0.68; Zr 0.69 -1.58 2.95; Zr 0.69 2.95 -1.58; Zr 2.95 -1.58 0.68; Zr 2.95 0.68 -1.58"}, "the highest saddle, in r²SCAN": {"on a hop in which": "the guest moves 1.38 Å and an atom of Zr moves 1.01 Å", "guest's nearest atoms' distances, Å": {"N": [1.9, 1.9], "Zr": [2.06, 2.35]}, "guest's Bader charge, e": 0.65, "guest's Bader volume, Å³": 9.8, "guest's moment, μB": 0.0, "relaxation volume, Å³": 19.3, "atoms around the guest (x y z from it, Å)": "N -0.82 0.01 1.71; N 1.71 0.01 -0.82; Zr -1.46 0.02 -1.46; Zr 1.66 0.02 1.66; N -0.90 -2.22 -0.90; N -0.91 2.25 -0.91; Zr -0.83 -2.26 1.45; Zr 1.45 -2.26 -0.83; Zr -0.82 2.28 1.44; Zr 1.45 2.28 -0.83; N 1.51 -2.31 1.50; N 1.51 2.34 1.51; Zr -3.12 0.01 1.43; Zr 1.43 0.01 -3.13"}, "path": {"about": "Energies here are r²SCAN's with the quicker settings, over form A, which is the lowest with the final ones. These hops can be repeated without end, and each round advances the guest by 1.62 Å along [1 0 -1] on average.", "forms": {"A": {"energy, eV": 0.0, "form": "The guest lies off the sites, 1.19 Å from the nearest. Empty or shared site: Zr (1.2 Å from the guest). An atom of Zr lies off the sites, 2.07 Å from the guest."}, "B": {"energy, eV": 0.41, "form": "The guest lies off the sites, 1.65 Å from the nearest."}}, "hops": [{"from": "A", "to": "B", "in which": "the guest moves 0.75 Å", "top, eV": 0.43}, {"from": "B", "to": "A", "in which": "the guest moves 0.75 Å", "top, eV": 0.43}, {"from": "A", "to": "A", "in which": "the guest moves 1.38 Å and an atom of Zr moves 1.01 Å", "top, eV": 0.66}]}, "run_times": ["r²SCAN relaxation of the perfect supercell, in our DFT code (128 atoms): 57 s on 16 vCPUs (AMD EPYC).", "r²SCAN single points at the full cutoff, on the fine mesh with a search for lower electronic states, and on the coarse mesh, in our DFT code (128 atoms): 1,172 s on 16 vCPUs (Intel Xeon).", "single points in PBEsol, RPBE, optB86b-vdW, in our DFT code (128 atoms): 121 s on 8 vCPUs (AMD EPYC).", "relaxations of a reference crystal or molecule in each functional, in our DFT code, 8 runs (1 to 2 atoms): 6 to 15 s each on 8 vCPUs (AMD EPYC).", "a search for forms and paths with the learned potential PET-OMat-S 1.0, which only proposes structures (129 atoms): 605 s on 8 vCPUs (Intel Xeon).", "a stretch of the search for the lowest path, which is many r²SCAN relaxations and elastic bands, in our DFT code (129 atoms): 169 s on one H100.", "r²SCAN single points at the full cutoff, on the fine mesh with a search for lower electronic states, and on the coarse mesh, in our DFT code, 3 runs (129 atoms): 38 to 47 s each on one H100.", "single points in PBEsol, RPBE, optB86b-vdW, in our DFT code (129 atoms): 21 s on one H100."]}